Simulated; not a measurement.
{"property": "how strain changes a point defect's energies", "host": "wurtzite AlN", "formula": "AlN", "defect": "Os on a site of Al", "symbol": "Os_Al", "method": "Plane-wave PAW DFT, in a supercell of 300 sites with one k-point at Γ, Gaussian smearing of 0.01 eV and no symmetry, at 0 K and without vibrations, dispersion or spin–orbit coupling. Each charge starts from its own lowest site, structure and spin, which a search of many sites, rebonded shapes and random moves had found in r²SCAN and HSE06, without strain. HSE06 relaxed the atoms to 0.005 eV/Å without strain, and to 0.01 at each strain of the series. DD-r²SCAN and r²SCAN each moved the atoms again, without strain. Each method has its own lattice and elastic constants, and its cutoff's middle is 510 eV in HSE06, 570 eV in DD-r²SCAN and 570 eV in r²SCAN. DD-r²SCAN is a dielectric-dependent global hybrid on r²SCAN, whose 23.6% of exact exchange is the inverse of r²SCAN's optical permittivity. G₀W₀ gives only the slope of the host's gap, on r²SCAN's orbitals and lattice and among 6×6×2 k-points, and warned that its gap or screening isn't converged. Each relaxed cell was searched for lower electronic states, with an open shell's net spin held. A strained one starts from the unstrained structure and magnetic order, so another form may come lower under strain. Dipoles come from the stress less the perfect supercell's, averaged over the defect's own symmetry. Charged formation energies have Kumagai and Oba's correction, with r²SCAN's static permittivity and its slope in the strain. Their dipoles take the band edge's own slope, in place of the program's estimated offset.", "known_error": "Against measurements, and as a share of their mean size, HSE06 missed the volumes of 12 dopants in Si, Ge, GaAs and diamond by 20% on average, the pressure shifts of 16 levels in Si, Ge, GaAs and InP by 19%, and the traceless dipoles of 6 defects in Si and diamond by 26%, with every clear sign right. Most of those levels' shifts are largely the band's own. No other host was checked, and so no oxide or nitride.", "definitions": "Strain and stress are positive in tension. The conventional cell's a lies along x and its b in the plane of x and y, and tensors are listed as xx, yy, zz, yz, xz and xy. The elastic dipole is minus the formation energy's slope in the strain, with the atoms' chemical potentials fixed. The relaxation volume is that energy's slope in the pressure, where 1 Å³ is 6.24 meV/GPa. It's the crystal's change of volume at a fixed number of sites. An atom's listed neighbours are only its nearest, and may leave out bonds that are over about a tenth longer. A charged defect's values depend on where its electrons go, and have the Fermi level tied to the valence band's top unless they name the conduction band. Where a strain splits either edge, dipoles and slopes take its mean, while the series takes the highest valence state and the lowest conduction one. Under biaxial strain the crystal is a film on the named plane with a free face, and under uniaxial stress a bar along the named direction with free sides, both by linear elasticity. Slopes are for the printed orientation under each equivalent plane or direction. The series takes at each sign the one that lowers the energy most, as if the defect could turn. Each charge is oriented and turned by itself, so the difference of two charges' printed slopes needn't be a level's. The values hold only for the printed form and its copies under the host's symmetry. Any form on an unlike site or along an unlike bond (basal instead of along c, or the reverse) wasn't strained, though it can lie close in energy and have slopes of the other sign.", "notes": ["By the search it can also take the charge -3, -2, +2 and +3, at which it wasn't strained."], "host_crystal": {"space_group": "P6_3mc", "a_b_c_Å": {"HSE06": [3.105, 3.105, 4.968], "DD-r²SCAN": [3.094, 3.094, 4.951], "r²SCAN": [3.107, 3.107, 4.979]}, "volume_per_atom_Å3": {"HSE06": 10.37, "DD-r²SCAN": 10.26, "r²SCAN": 10.41}, "bulk_modulus_GPa": {"HSE06": 212, "DD-r²SCAN": 220, "r²SCAN": 210}, "elastic_constants_in_HSE06_GPa": {"C11": 406, "C12": 140, "C13": 110, "C33": 381, "C44": 123, "C66": 133}, "band_gap_eV": {"HSE06": 5.62, "DD-r²SCAN": 6.79, "r²SCAN": 4.91}, "gap_under_pressure_meV_per_GPa": {"HSE06": 43.7, "DD-r²SCAN": 43.8, "r²SCAN": 42.1, "G₀W₀": 47.5}, "dipole_to_add_per_unit_charge_for_the_conduction_band_in_HSE06_eV": [12.2, 12.2, 4.4, 0.0, 0.0, 0.0]}, "states": [{"charge": 1, "net_spin_μB": 0, "structure_in_HSE06": {"point_group_within_0.1_Å": "3m", "in_words": "One Os has 3 N at 1.94 Å and 1 N at 2.11 Å, and lies 0.30 Å from a site of Al, which in the perfect crystal has 4 neighbours at a mean 1.89 Å.", "nearest_atoms_Å": ["Os 0.00 0.00 0.00", "N 1.66 -0.96 -0.32", "N -1.66 -0.96 -0.32", "N 0.00 1.91 -0.32", "N 0.00 0.00 2.11"]}, "Bader_charges_and_volumes_in_HSE06": "Os +1.39 e and 14.4 Å³; the perfect host's Al +2.48 e and 3.7 Å³; the perfect host's N -2.48 e and 17.0 Å³", "elastic_dipole_eV": {"HSE06": [4.1, 4.1, 5.6, 0.0, 0.0, 0.0], "DD-r²SCAN": [4.5, 4.5, 6.0, 0.0, 0.0, 0.0], "r²SCAN": [4.4, 4.4, 6.7, 0.0, 0.0, 0.0]}, "relaxation_volume_Å3": {"HSE06": 3.5, "DD-r²SCAN": 3.7, "r²SCAN": 4.0}, "relaxation_volume_with_the_Fermi_level_at_the_conduction_band_Å3": {"HSE06": 10.5, "DD-r²SCAN": 10.7, "r²SCAN": 10.8}, "slopes_of_the_formation_energy": {"meV_per_%_of_biaxial_strain": {"(0 0 1)": {"HSE06": -50, "DD-r²SCAN": -56, "r²SCAN": -51}}, "meV_per_%_of_strain_under_uniaxial_stress": {"[1 0 0], [1 1 0], [0 1 0]": {"HSE06": -18, "DD-r²SCAN": -20, "r²SCAN": -18}}}}, {"charge": 0, "net_spin_μB": 1, "structure_in_HSE06": {"point_group_within_0.04_Å": "m", "in_words": "One Os has 4 N at 2.00 to 2.14 Å and 3 Al at 2.83 to 2.89 Å, and lies 0.32 Å from a site of Al, which in the perfect crystal has 4 neighbours at a mean 1.89 Å. The largest moments, in μB, are 0.64 on Os.", "nearest_atoms_Å": ["Os 0.00 0.00 0.00", "N 0.00 -1.97 -0.32", "N 1.68 1.11 -0.31", "N -1.68 1.11 -0.31", "N 0.00 0.07 2.14", "Al 0.00 -1.79 -2.19", "Al 1.59 1.02 -2.18", "Al -1.59 1.02 -2.18"]}, "Bader_charges_and_volumes_in_HSE06": "Os +1.09 e and 15.9 Å³", "elastic_dipole_eV": {"HSE06": [6.7, 12.5, -0.6, -0.3, 0.0, 0.0], "DD-r²SCAN": [7.6, 13.4, -0.2, -0.3, 0.0, 0.0], "r²SCAN": [7.0, 12.7, 0.1, -0.3, 0.0, 0.0]}, "relaxation_volume_Å3": {"HSE06": 4.4, "DD-r²SCAN": 4.7, "r²SCAN": 4.7}, "slopes_of_the_formation_energy": {"meV_per_%_of_biaxial_strain": {"(0 0 1)": {"HSE06": -196, "DD-r²SCAN": -211, "r²SCAN": -196}}, "meV_per_%_of_strain_under_uniaxial_stress": {"[1 0 0]": {"HSE06": -33, "DD-r²SCAN": -38, "r²SCAN": -33}, "[1 1 0], [0 1 0]": {"HSE06": -88, "DD-r²SCAN": -94, "r²SCAN": -88}}}}, {"charge": -1, "net_spin_μB": 2, "structure_in_HSE06": {"point_group_within_0.04_Å": "3m", "in_words": "One Os has 4 N at 2.11 to 2.17 Å and 3 Al at 2.84 Å, and lies 0.31 Å from a site of Al, which in the perfect crystal has 4 neighbours at a mean 1.89 Å. The host's other largest moves are N by 0.30 Å, N by 0.30 Å and N by 0.30 Å. The largest moments, in μB, are 1.31 on Os, 0.10 on N, 0.10 on N and 0.10 on N.", "nearest_atoms_Å": ["Os 0.00 0.00 0.00", "N 1.81 -1.04 -0.32", "N -1.81 -1.04 -0.32", "N 0.00 2.09 -0.32", "N 0.00 0.00 2.17", "Al 1.60 -0.93 -2.15", "Al -1.60 -0.93 -2.15", "Al 0.00 1.85 -2.15"]}, "Bader_charges_and_volumes_in_HSE06": "Os +0.73 e and 17.6 Å³", "elastic_dipole_eV": {"HSE06": [16.3, 16.3, -5.7, 0.0, 0.0, 0.0], "DD-r²SCAN": [17.4, 17.4, -5.1, 0.0, 0.0, 0.0], "r²SCAN": [16.2, 16.2, -5.0, 0.0, 0.0, 0.0]}, "relaxation_volume_Å3": {"HSE06": 6.1, "DD-r²SCAN": 6.5, "r²SCAN": 6.3}, "relaxation_volume_with_the_Fermi_level_at_the_conduction_band_Å3": {"HSE06": -0.9, "DD-r²SCAN": -0.5, "r²SCAN": -0.5}, "slopes_of_the_formation_energy": {"meV_per_%_of_biaxial_strain": {"(0 0 1)": {"HSE06": -359, "DD-r²SCAN": -376, "r²SCAN": -351}}, "meV_per_%_of_strain_under_uniaxial_stress": {"[1 0 0], [1 1 0], [0 1 0]": {"HSE06": -127, "DD-r²SCAN": -134, "r²SCAN": -125}}}}], "levels": [{"transition": "(+1/0)", "above_the_valence_band_eV": {"HSE06": 3.2, "DD-r²SCAN": 3.64, "r²SCAN": 2.7}, "growth_of_its_distance_from_the_valence_band_meV_per_GPa": {"HSE06": 5, "DD-r²SCAN": 6, "r²SCAN": 4}, "growth_of_its_distance_from_the_conduction_band_meV_per_GPa": {"HSE06": 39, "DD-r²SCAN": 38, "r²SCAN": 38}}, {"transition": "(0/-1)", "above_the_valence_band_eV": {"HSE06": 3.84, "DD-r²SCAN": 4.35, "r²SCAN": 3.35}, "growth_of_its_distance_from_the_valence_band_meV_per_GPa": {"HSE06": 11, "DD-r²SCAN": 11, "r²SCAN": 10}, "growth_of_its_distance_from_the_conduction_band_meV_per_GPa": {"HSE06": 33, "DD-r²SCAN": 33, "r²SCAN": 32}}], "agreement_of_the_methods": "Each of the defect's volumes and slopes has 3 methods. Of the 16 that aren't close to zero, they agree on every sign, and their range is a median 8% of the largest size. They agree on the order of the charges' volumes.", "series_in_HSE06": {"hydrostatic_pressure": {"volume_change_%": [-1.5, 0.0, 1.5], "pressure_GPa": [3.27, 0.0, -3.08], "band_gap_eV": [5.761, 5.623, 5.485], "charge_+1": {"change_in_formation_energy_meV": [72, 0, -69], "the_same_at_the_conduction_band_meV": [210, 0, -207], "mean_distance_from_Os_to_its_4_nearest_N_Å": [1.976, 1.981, 1.986]}, "charge_0": {"change_in_formation_energy_meV": [88, 0, -85], "mean_distance_from_Os_to_its_4_nearest_N_Å": [2.046, 2.053, 2.06]}, "charge_-1": {"change_in_formation_energy_meV": [120, 0, -119], "mean_distance_from_Os_to_its_4_nearest_N_Å": [2.12, 2.128, 2.136]}, "(+1/0)_above_the_valence_band_eV": [3.211, 3.195, 3.179], "(0/-1)_above_the_valence_band_eV": [3.873, 3.841, 3.808]}, "biaxial_strain_on_(0 0 1)": {"strain_%": [-2.0, -1.0, 0.0, 1.0, 2.0], "stress_GPa": [-10.51, -5.05, 0.0, 4.65, 8.92], "volume_change_per_unit_strain": 1.42, "band_gap_eV": [6.014, 5.84, 5.623, 5.405, 5.189], "rise_of_the_valence_top_beyond_its_mean_slope_meV": [28, -2, 0, -4, -15], "charge_+1": {"change_in_formation_energy_meV": [139, 51, 0, -51, -104], "the_same_at_the_conduction_band_meV": [530, 268, 0, -269, -537], "mean_distance_from_Os_to_its_4_nearest_N_Å": [1.967, 1.974, 1.981, 1.988, 1.994]}, "charge_0": {"change_in_formation_energy_meV": [401, 199, 0, -193, -378], "mean_distance_from_Os_to_its_4_nearest_N_Å": [2.033, 2.044, 2.053, 2.062, 2.071]}, "charge_-1": {"change_in_formation_energy_meV": [673, 361, 0, -353, -694], "mean_distance_from_Os_to_its_4_nearest_N_Å": [2.092, 2.115, 2.128, 2.14, 2.152]}, "(+1/0)_above_the_valence_band_eV": [3.458, 3.343, 3.195, 3.054, 2.921], "(0/-1)_above_the_valence_band_eV": [4.113, 4.003, 3.841, 3.681, 3.525]}, "uniaxial_stress_along_[1 0 0]_unless_another_is_named": {"strain_%": [-1.0, 0.0, 1.0], "stress_GPa": [-3.53, 0.0, 3.35], "volume_change_per_unit_strain": 0.51, "band_gap_eV": [5.698, 5.623, 5.544], "charge_+1": {"change_in_formation_energy_meV": [17, 0, -19], "the_same_at_the_conduction_band_meV": [92, 0, -98], "mean_distance_from_Os_to_its_4_nearest_N_Å": [1.979, 1.981, 1.983]}, "charge_0": {"direction": ["[1 0 0]", null, "[1 1 0]"], "change_in_formation_energy_meV": [30, 0, -94], "mean_distance_from_Os_to_its_4_nearest_N_Å": [2.05, 2.053, 2.056]}, "charge_-1": {"change_in_formation_energy_meV": [122, 0, -131], "mean_distance_from_Os_to_its_4_nearest_N_Å": [2.123, 2.128, 2.132]}, "(+1/0)_above_the_valence_band_eV": [3.208, 3.195, 3.12], "(0/-1)_above_the_valence_band_eV": [3.933, 3.841, 3.804]}}, "run_times": ["HSE06 relaxation and search for lower states of the perfect supercell, in the DFT code (300 atoms): 30 s on one H100.", "HSE06 relaxation and search for lower states, in the DFT code, 3 runs (300 atoms): 39 to 55 s each on one H200.", "HSE06 relaxations and searches for lower states under strain of the perfect supercell, in the DFT code, 4 runs (300 atoms): 50 to 97 s each on one H200.", "HSE06 relaxations and searches for lower states under strain, in the DFT code, 3 runs (300 atoms): 267 to 409 s each on one H200.", "DD-r²SCAN relaxation and search for lower states of the perfect supercell, in the DFT code (300 atoms): 43 s on one H200.", "DD-r²SCAN relaxation and search for lower states, in the DFT code, 3 runs (300 atoms): 58 to 89 s each on one H200.", "r²SCAN relaxation and search for lower states of the perfect supercell, in the DFT code (300 atoms): 66 s on 16 vCPUs (AMD EPYC).", "r²SCAN relaxation and search for lower states, in the DFT code, 3 runs (300 atoms): 160 to 222 s each on 16 vCPUs (AMD EPYC)."]}